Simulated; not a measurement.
{"material": "F-43m CdTe(110) on Fm-3m Na₂Se(110)", "family": "junctions of semiconductors and insulators", "design": {"substrate": "Na2Se", "film": "CdTe", "fit": 1}, "method": "One abrupt interface between two stoichiometric slabs in vacuum, at 0 K, with the film strained to the substrate. Indices are on the axes of each space group's standard setting. Each crystal was relaxed beforehand in r²SCAN+rVV10 in VASP. The learned potential PET-MAD ranked its faces and endings, and with D3 chose the arrangement, and but for magnetic metals and some other magnets set the film's thinning and inner displacements and each slab's far face, which DFT holds as they are. r²SCAN+rVV10 in our DFT code (PAW, 480 eV, dipole correction) relaxed up to 6 Å on each side of the interface, and the same atoms of each slab alone, for up to three pairs of endings. The values are those of the pair with the highest work of separation less the cost of its two cuts, which is the potential's less what the bare slabs gain in DFT. Band edges are those of the unstrained bulk crystals in HSE06, plus any spin–orbit shift from r²SCAN in VASP, lined up by the atoms' potentials in each slab's middle, and followed to the interface along any field there.", "check_against_measurements": {"summary": "The valence offsets were compared with published measurements on 103 pairs, whatever face was measured, and the conduction offsets on 40, many of them derived from measured gaps. They were 0.91 and 0.93 eV off (root mean square). Half of the valence offsets were within 0.38 eV, but 19 missed by over 1 eV, and the worst by 3.9 eV. Sorted afterwards, those with a face that is said to be made neutral by a partly filled plane, or with a warning of a field, did no better than predicting no change, and those with a gap of over 6 eV were about 1.2 eV off. The work and the dipole are unchecked. About a fifth of the library was added after this comparison: most of its magnets, ordered alloys and semimetals, every crystal of over 24 atoms, and those with Pr, Nd or a noble gas.", "properties": {"valence offset": {"bar": "missed, with a mean error in a change of 0.92 eV, against a bar of 0.35 and 1.76 for predicting no change", "least_change_taken_as_resolved": "0.95 eV"}, "conduction offset": {"bar": "missed, with a mean error in a change of 0.70 eV, against a bar of 0.35 and 1.42 for predicting no change", "least_change_taken_as_resolved": "0.95 eV"}}}, "known_limit": "Our DFT code often warns that a k-mesh, which is shifted off Γ, lacks the crystal's symmetry. For 107 bulk crystals with that warning, the HSE06 gaps were within 0.1 eV of VASP's. Its effect on the slabs is untested.", "warnings": ["Nothing tests how far the two crystals would react in time, or whether this interface could be grown. Other faces, endings or oxygen contents can give very different values."], "substrate": {"formula": "Na2Se", "space_group": "Fm-3m", "lattice_lengths_A": [6.736, 6.736, 6.736], "face": "(110)", "cells_in_the_ending": 1, "outer_planes_before_relaxing": "Na₂Se, Na₂Se at 2.4 Å", "on_the_relaxed_bare_face": "each element's outermost atom lies at a depth of 0.0 Å for Se and 0.0 Å for Na", "hse06_gap_eV": 2.95, "r2scan_rvv10_gap_without_spin_orbit_coupling_eV": 2.66, "spin_orbit_coupling_included": true, "bare_ionisation_energy_eV": 5.27, "bare_electron_affinity_eV": 2.32}, "film": {"formula": "CdTe", "space_group": "F-43m", "lattice_lengths_A": [6.527, 6.527, 6.527], "face": "(110)", "cells_in_the_ending": 1, "outer_planes_before_relaxing": "CdTe, CdTe at 2.3 Å", "on_the_relaxed_bare_face": "each element's outermost atom lies at a depth of 0.0 Å for Te and 0.8 Å for Cd", "note": "The lattice lengths are the unstrained crystal's, and the bare levels the strained film's.", "hse06_gap_eV": 1.29, "r2scan_rvv10_gap_without_spin_orbit_coupling_eV": 1.17, "spin_orbit_coupling_included": true, "bare_ionisation_energy_eV": 5.49, "bare_electron_affinity_eV": 4.2}, "fit": "1 cell of CdTe(110) on 1 of Na₂Se(110), with [1-10] along [1-10], in 32.1 Å² and 44 atoms; the film is strained by +3.2% and +3.2% in the plane and −2.7% along its normal", "values": {"valence_offset_eV": 1.16, "conduction_offset_eV": -0.49, "work_of_separation_J_per_m2": 0.76, "shortest_distance_across_A": 2.72, "interface_dipole_eV": 1.38, "alignment": "straddling (type I), with the lower conduction edge in CdTe and the higher valence edge in CdTe"}, "standard_errors": {}, "definitions": {"valence_offset_eV": "The film's valence edge less the substrate's.", "conduction_offset_eV": "The film's conduction edge less the substrate's.", "work_of_separation_J_per_m2": "The energy to part the interface into two relaxed slabs, with the film still strained.", "shortest_distance_across_A": "The shortest distance between an atom of the substrate and one of the film.", "interface_dipole_eV": "How far joining raises the film's levels against the substrate's, from where a common vacuum level puts them."}, "search": ["the learned potential PET-MAD, with D3's dispersion, relaxed 32 placings, and has a work of separation of 0.82 J/m² for this one", "Na₂Se ends, before relaxing and in one cell of its face, in Na₂Se, Na₂Se at 2.4 Å", "CdTe ends, before relaxing and in one cell of its face, in CdTe, CdTe at 2.3 Å"], "other_endings": [], "bonding": "shortest distance across 2.72 Å (Cd–Se, the film's atom first); contacts within 1.17 times their covalent radii and 0.7 Å of both atoms' shortest: Cd–Se 3.1 per nm² at 2.72 Å, Te–Na 6.2 per nm² at 2.97–3.08 Å", "structure": {"cell_A": [[4.763, 0.0, 0.0], [0.0, 6.736, 0.0], [0.0, 0.0, 53.76]], "symbols": "Na Na Se Na Na Se Na Na Se Na Na Se Na Na Se Na Na Se Na Na Se Na Na Se Cd Te Cd Te Cd Te Cd Te Cd Te Cd Te Cd Te Cd Te Cd Te Cd Te", "substrate_atoms": 24, "positions_from_the_learned_potential_A": [[0.0, 4.9, 7.23], [0.0, 1.82, 7.22], [2.39, 3.36, 7.23], [2.38, 1.7, 9.56], [2.38, 5.04, 9.55], [4.76, 0.0, 9.47], [0.0, 5.05, 11.92], [0.0, 1.68, 11.92], [2.38, 3.37, 11.92], [2.38, 1.68, 14.3], [2.38, 5.05, 14.3], [0.0, 0.0, 14.3], [0.0, 5.05, 16.68], [0.0, 1.68, 16.68], [2.38, 3.37, 16.68], [2.38, 1.68, 19.06], [2.38, 5.05, 19.06], [0.0, 0.0, 19.06], [4.76, 5.02, 21.4], [4.76, 1.71, 21.44], [2.38, 3.36, 21.44], [2.38, 1.8, 24.09], [2.38, 5.24, 23.57], [4.76, 0.07, 23.78], [2.39, 1.81, 45.77], [0.0, 0.55, 46.54], [0.0, 5.69, 44.22], [2.38, 4.08, 44.14], [2.38, 2.29, 41.91], [0.0, 0.68, 41.91], [0.0, 5.66, 39.66], [2.38, 4.05, 39.66], [2.38, 2.29, 37.41], [0.0, 0.68, 37.41], [0.0, 5.66, 35.17], [2.38, 4.05, 35.17], [2.38, 2.29, 32.92], [0.0, 0.68, 32.92], [0.0, 5.66, 30.68], [2.38, 4.05, 30.68], [2.39, 2.24, 28.49], [0.01, 0.66, 28.41], [0.01, 5.59, 26.21], [2.39, 3.99, 26.26]], "relaxed_positions_A": [[0.0, 4.9, 7.23], [0.0, 1.82, 7.22], [2.39, 3.36, 7.23], [2.38, 1.7, 9.56], [2.38, 5.04, 9.55], [4.76, 0.0, 9.47], [0.0, 5.05, 11.92], [0.0, 1.68, 11.92], [2.38, 3.37, 11.92], [2.38, 1.68, 14.3], [2.38, 5.05, 14.3], [0.0, 0.0, 14.3], [0.0, 5.05, 16.68], [0.0, 1.68, 16.68], [2.38, 3.37, 16.68], [2.38, 1.68, 19.06], [2.38, 5.05, 19.06], [0.0, 0.0, 19.06], [4.76, 5.02, 21.4], [4.76, 1.71, 21.44], [2.38, 3.36, 21.44], [2.38, 1.8, 24.09], [2.38, 5.24, 23.57], [4.76, 0.07, 23.78], [2.39, 1.81, 45.77], [0.0, 0.55, 46.54], [0.0, 5.69, 44.22], [2.38, 4.08, 44.14], [2.38, 2.29, 41.91], [0.0, 0.68, 41.91], [0.0, 5.66, 39.66], [2.38, 4.05, 39.66], [2.38, 2.29, 37.41], [0.0, 0.68, 37.41], [0.0, 5.66, 35.17], [2.38, 4.05, 35.17], [2.38, 2.29, 32.92], [0.0, 0.68, 32.92], [0.0, 5.66, 30.68], [2.38, 4.05, 30.68], [2.39, 2.24, 28.49], [0.01, 0.66, 28.41], [0.01, 5.59, 26.21], [2.39, 3.99, 26.26]], "largest_force_eV_per_A": 0.059}, "run_times": ["structure search with the learned potential PET-MAD and D3 (44 atoms): 88 s on 16 vCPUs (Intel Xeon).", "r²SCAN+rVV10 potentials and edges of a bulk crystal in our DFT code, 2 runs (2 to 3 atoms): 4 s each on 16 vCPUs (AMD EPYC).", "HSE06 band edges of a bulk crystal in our DFT code, 2 runs (2 to 3 atoms): 5 to 9 s each on 16 vCPUs (AMD EPYC).", "r²SCAN+rVV10 relaxation of a slab in our DFT code, 3 runs (20 to 44 atoms): 14 to 33 s each on 16 vCPUs (AMD EPYC).", "r²SCAN+rVV10 single point of a slab in our DFT code, 3 runs (20 to 44 atoms): 10 to 78 s each on 16 vCPUs (AMD EPYC, Intel Xeon)."]}